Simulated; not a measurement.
{"material": "amorphous Si₈₂La₁₃Al₅ oxynitride with 19% N", "family": "silicate, aluminate and oxynitride glasses", "design": {"Al": 5, "Mg": 0, "Sr": 0, "La": 13, "Y": 0, "Sc": 0, "Ta": 0, "Ti": 0, "nitrogen": 19}, "nominal_atomic_percent": {"Si": 29.88, "La": 4.74, "Al": 1.82, "O": 51.48, "N": 12.08}, "method": "One small cell of this glass, which a learned potential quenched from the melt. r²SCAN in the DFT code relaxed the atoms without spin, in a cell whose volume the potential had set, and HSE06 was run on the result. A gap lies between a cell's highest filled and lowest empty levels at Γ, so tail and defect states count. The formation energy is from the elements' crystals and O₂ and N₂ molecules, with no correction. The quench is many orders of magnitude faster than any real melt's, and the glass has no hydrogen or pores, so a deposited film may be denser or lighter. This composition may crystallise, unmix or lose nitrogen when it is really melted.", "check_against_measurements": "None of these values has been checked against measurements.", "atoms_in_the_cell": {"Al": 2, "La": 4, "N": 10, "O": 42, "Si": 24}, "shows_crystalline_order": false, "formation_energy_ev_per_atom": -2.624, "r2scan_gap_ev": 2.974, "hse06_gap_ev": 4.515, "relaxation": {"converged": true, "steps": 7, "energy_change_ev": -0.148, "largest_force_left_ev_per_angstrom": 0.026}, "structure_from_the_learned_potential": {"cubic_cell_side_angstrom": 10.445, "positions_angstrom": {"Al": [[4.86, 9.986, 1.688], [5.84, 6.93, 7.795]], "La": [[8.048, 8.792, 1.058], [9.901, 10.036, 7.91], [1.888, 7.539, 6.267], [1.674, 9.111, 0.92]], "N": [[9.734, 9.846, 5.441], [1.656, 10.365, 6.542], [0.091, 4.959, 3.27], [2.804, 5.712, 4.077], [10.276, 7.418, 7.649], [9.558, 5.287, 6.076], [7.731, 0.97, 4.47], [8.027, 1.025, 7.441], [3.445, 0.126, 2.821], [7.347, 7.019, 6.64]], "O": [[1.71, 9.106, 4.245], [4.131, 6.628, 10.359], [9.388, 2.639, 5.858], [7.284, 2.062, 10.002], [1.992, 7.457, 9.157], [4.109, 3.809, 5.377], [0.618, 0.465, 9.836], [4.048, 9.822, 0.111], [0.396, 5.52, 9.786], [5.722, 8.354, 8.866], [3.844, 8.011, 3.32], [8.079, 10.073, 9.643], [8.54, 5.911, 8.737], [0.372, 3.674, 7.89], [8.128, 6.341, 4.06], [4.182, 1.406, 6.277], [1.437, 3.059, 10.152], [3.621, 9.766, 8.02], [4.018, 6.786, 7.587], [7.423, 2.641, 2.2], [5.618, 8.368, 1.484], [10.17, 8.12, 10.31], [3.921, 9.423, 5.48], [1.169, 1.128, 4.1], [7.939, 4.333, 0.242], [6.348, 0.312, 2.131], [2.659, 4.918, 8.764], [2.733, 2.971, 3.318], [5.674, 0.545, 8.869], [1.529, 1.286, 1.558], [0.378, 7.04, 4.478], [6.064, 5.422, 8.734], [6.551, 2.796, 6.05], [5.379, 2.085, 3.877], [9.612, 2.293, 0.775], [1.568, 7.122, 1.968], [7.289, 8.738, 4.446], [5.526, 6.648, 4.711], [6.868, 6.557, 0.41], [4.957, 5.914, 2.243], [9.115, 9.68, 2.769], [1.428, 3.821, 5.575]], "Si": [[6.747, 1.514, 3.176], [7.262, 0.857, 8.914], [4.312, 6.476, 3.633], [2.7, 4.036, 4.576], [8.517, 9.87, 4.283], [0.829, 10.313, 5.061], [9.638, 5.79, 4.402], [7.067, 7.205, 4.971], [7.929, 1.845, 5.981], [4.816, 9.661, 9.094], [1.239, 6.179, 3.218], [0.321, 7.057, 9.248], [0.625, 1.798, 0.295], [7.331, 5.431, 9.702], [3.284, 6.4, 8.999], [5.075, 2.499, 5.429], [2.298, 1.446, 2.978], [3.329, 0.063, 6.618], [5.345, 6.855, 0.973], [3.305, 9.36, 3.98], [8.078, 2.814, 0.725], [1.202, 4.272, 9.144], [10.403, 3.815, 6.315], [8.882, 6.442, 7.206]]}}, "structure_relaxed_by_dft": {"cubic_cell_side_angstrom": 10.445, "positions_angstrom": {"Al": [[4.862, 9.987, 1.68], [5.833, 6.9, 7.802]], "La": [[8.067, 8.768, 1.065], [9.886, 10.021, 7.939], [1.814, 7.58, 6.275], [1.675, 9.153, 0.898]], "N": [[9.751, 9.816, 5.445], [1.66, 10.375, 6.562], [0.062, 4.985, 3.164], [2.815, 5.714, 4.033], [10.234, 7.386, 7.645], [9.542, 5.276, 6.035], [7.742, 0.974, 4.486], [8.043, 1.023, 7.469], [3.448, 0.146, 2.816], [7.335, 7.001, 6.636]], "O": [[1.707, 9.136, 4.234], [4.118, 6.63, 10.341], [9.402, 2.632, 5.87], [7.275, 2.014, 10.052], [1.985, 7.431, 9.096], [4.122, 3.82, 5.391], [0.592, 0.463, 9.899], [4.043, 9.828, 0.101], [0.398, 5.518, 9.805], [5.717, 8.335, 8.865], [3.881, 8.048, 3.301], [8.081, 10.039, 9.639], [8.526, 5.88, 8.735], [0.373, 3.7, 7.872], [8.155, 6.385, 4.043], [4.19, 1.418, 6.29], [1.406, 3.054, 10.152], [3.639, 9.756, 8.008], [4.016, 6.76, 7.577], [7.404, 2.647, 2.232], [5.626, 8.376, 1.44], [10.197, 8.121, 10.291], [3.928, 9.443, 5.472], [1.192, 1.157, 4.135], [7.933, 4.31, 0.24], [6.345, 0.303, 2.157], [2.654, 4.895, 8.773], [2.764, 2.983, 3.323], [5.688, 0.538, 8.863], [1.517, 1.31, 1.586], [0.405, 7.02, 4.493], [6.045, 5.381, 8.73], [6.568, 2.8, 6.075], [5.381, 2.07, 3.908], [9.592, 2.288, 0.813], [1.59, 7.189, 1.985], [7.292, 8.752, 4.472], [5.534, 6.657, 4.684], [6.859, 6.534, 0.395], [4.956, 5.945, 2.218], [9.11, 9.673, 2.775], [1.436, 3.834, 5.551]], "Si": [[6.743, 1.508, 3.199], [7.274, 0.839, 8.938], [4.319, 6.5, 3.606], [2.722, 4.052, 4.574], [8.524, 9.878, 4.293], [0.832, 10.336, 5.086], [9.648, 5.782, 4.355], [7.074, 7.212, 4.962], [7.943, 1.841, 6.007], [4.827, 9.658, 9.09], [1.232, 6.188, 3.185], [0.315, 7.037, 9.235], [0.599, 1.808, 0.333], [7.315, 5.401, 9.701], [3.286, 6.372, 8.98], [5.093, 2.514, 5.453], [2.297, 1.472, 2.996], [3.336, 0.074, 6.621], [5.344, 6.863, 0.938], [3.302, 9.376, 3.976], [8.06, 2.794, 0.761], [1.19, 4.27, 9.143], [10.409, 3.823, 6.294], [8.857, 6.397, 7.197]]}}, "run_times": ["a learned potential's quench at 7 K/ps in LAMMPS, 4 melts to a run, 4 runs (398 to 403 atoms): 3,097 to 4,918 s each on 4 vCPUs (AMD EPYC, Intel Xeon).", "a learned potential's quench of 6 small cells in LAMMPS (82 atoms): 295 s on 4 vCPUs (AMD EPYC).", "r²SCAN relaxation, 6 runs (77 to 82 atoms): 29 to 69 s each on 16 vCPUs (AMD EPYC, Intel Xeon).", "r²SCAN single point, 6 runs (77 to 82 atoms): 5 to 18 s each on 16 vCPUs (AMD EPYC, Intel Xeon).", "HSE06 single point, 6 runs (77 to 82 atoms): 13 to 22 s each on 16 vCPUs (AMD EPYC, Intel Xeon)."]}